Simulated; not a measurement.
{"formula": "AgCu2F8", "space_group": "P2_1/c", "property": "Bader charges", "method": {"name": "r²SCAN, with Bader's analysis of the density", "program": "our DFT code", "known_error": "In our tests on over 100 crystals, our DFT code's and VASP's mean charges of an element differed by 0.01 e in the median, and by about 0.3 e at most, in perchlorates, where our DFT code's match a calculation with all the electrons."}, "notes": ["A Bader charge is not an oxidation state: in a salt it's usually smaller, and in an alloy it also counts how the atoms share the space.", "Our own script averages the atoms' charges, and gives any maximum of the density on a bond between two like atoms of a non-metal or metalloid to those atoms.", "The remaining notes are on the crystal's structure and ground state.", "r²SCAN can choose the wrong magnetic order, or give one to a crystal that really has none."], "caution": "The crystal's structure or ground state is in some doubt; see the notes after the results.", "structure": {"cell": {"a": 5.097, "b": 10.473, "c": 6.442, "beta": 127.36}, "sites": [["Ag", "2a", 0, 0, 0], ["Cu", "4e", 0.2786, 0.1871, 0.5478], ["F", "4e", -0.0034, 0.7165, 0.724], ["F", "4e", 0.1028, 0.0443, 0.3603], ["F", "4e", 0.4513, 0.1755, 0.2387], ["F", "4e", 0.4565, 0.5909, 0.6706]], "relaxed_in": "r²SCAN", "starting_structure": "a guess, made by putting other elements into another crystal's structure, and relaxing or resizing it with learned potentials"}, "values": {"mean_charges_e": {"Ag": 1.38, "Cu": 1.59, "F": -0.57}, "mean_basin_volumes_Å3": {"Ag": 14.3, "Cu": 9.0, "F": 13.1}}, "ground_state": {"method": "r²SCAN", "program": "our DFT code", "energy_above_hull_meV_per_atom": 107, "magnetic_order": "antiferromagnetic"}, "notes_on_the_results": {"notes": ["The remaining notes are on the crystal's structure and ground state.", "Without a U, the gap in r²SCAN of a compound with moments on an open d shell can be several times too narrow."]}, "run_times": {"this_property": ["Our DFT code, r²SCAN single point with Bader charges (44 atoms, 72 k-points, spin-polarised): 4.4 min on 16 vCPUs (AMD EPYC)."]}}